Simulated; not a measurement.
{"material": "P2₁ HfZrO₄(001) [ferroelectric hafnia (100)] on I4₁/a CaZnF₄(001)", "family": "junctions of semiconductors and insulators", "design": {"substrate": "CaZnF4", "film": "HfZrO4 P2_1", "fit": 1}, "method": "One abrupt interface between two stoichiometric slabs in vacuum, at 0 K, with the film strained to the substrate. Indices are on the axes of each space group's standard setting. Each crystal was relaxed beforehand in r²SCAN+rVV10 in VASP. The learned potential PET-MAD ranked its faces and endings, and with D3 chose the arrangement, and but for magnetic metals and some other magnets set the film's thinning and inner displacements and each slab's far face, which DFT holds as they are. r²SCAN+rVV10 in our DFT code (PAW, 480 eV, dipole correction) relaxed up to 6 Å on each side of the interface, and the same atoms of each slab alone, for up to three pairs of endings. The values are those of the pair with the highest work of separation less the cost of its two cuts, which is the potential's less what the bare slabs gain in DFT. Band edges are those of the unstrained bulk crystals in HSE06, plus any spin–orbit shift from r²SCAN in VASP, lined up by the atoms' potentials in each slab's middle, and followed to the interface along any field there.", "check_against_measurements": {"summary": "The valence offsets were compared with published measurements on 103 pairs, whatever face was measured, and the conduction offsets on 40, many of them derived from measured gaps. They were 0.91 and 0.93 eV off (root mean square). Half of the valence offsets were within 0.38 eV, but 19 missed by over 1 eV, and the worst by 3.9 eV. Sorted afterwards, those with a face that is said to be made neutral by a partly filled plane, or with a warning of a field, did no better than predicting no change, and those with a gap of over 6 eV were about 1.2 eV off. The work and the dipole are unchecked. About a fifth of the library was added after this comparison: most of its magnets, ordered alloys and semimetals, every crystal of over 24 atoms, and those with Pr, Nd or a noble gas.", "properties": {"valence offset": {"bar": "missed, with a mean error in a change of 0.92 eV, against a bar of 0.35 and 1.76 for predicting no change", "least_change_taken_as_resolved": "0.95 eV"}, "conduction offset": {"bar": "missed, with a mean error in a change of 0.70 eV, against a bar of 0.35 and 1.42 for predicting no change", "least_change_taken_as_resolved": "0.95 eV"}}}, "known_limit": "Our DFT code often warns that a k-mesh, which is shifted off Γ, lacks the crystal's symmetry. For 107 bulk crystals with that warning, the HSE06 gaps were within 0.1 eV of VASP's. Its effect on the slabs is untested.", "warnings": ["Under this face, HfZrO₄'s ordered cell has planes with unlike shares of Hf and Zr, where a random alloy's are alike. So its bare levels and the values belong to this ordering and ending, and needn't be the alloy's.", "HfZrO₄ is a small ordered cell, which stands for a crystal whose mixed atoms are usually disordered. Its gap and band edges may differ from a random one's by a few tenths of an eV.", "Nothing tests how far the two crystals would react in time, or whether this interface could be grown. Other faces, endings or oxygen contents can give very different values."], "caution": "Some of these results are doubtful; see the notes after them.", "substrate": {"formula": "CaZnF4", "space_group": "I4_1/a", "lattice_lengths_A": [5.239, 5.239, 10.921], "face": "(001)", "cells_in_the_ending": 1, "outer_planes_before_relaxing": "F₂, CaZn at 1.0 Å, F₂ at 2.0 Å, F₂ at 2.7 Å", "on_the_relaxed_bare_face": "each element's outermost atom lies at a depth of 0.0 Å for F, 0.8 Å for Zn and 1.0 Å for Ca", "hse06_gap_eV": 7.82, "r2scan_rvv10_gap_without_spin_orbit_coupling_eV": 6.02, "spin_orbit_coupling_included": true, "bare_ionisation_energy_eV": 10.41, "bare_electron_affinity_eV": 2.59}, "film": {"formula": "HfZrO4", "space_group": "P2_1", "lattice_lengths_A": [5.039, 5.06, 5.247], "face": "(001)", "cells_in_the_ending": 1, "outer_planes_before_relaxing": "O, O at 0.5 Å, Hf at 1.0 Å, Hf at 1.4 Å (the cut goes through a plane of O₂, and leaves it partly filled, with O)", "on_the_relaxed_bare_face": "each element's outermost atom lies at a depth of 0.0 Å for O, 0.8 Å for Hf and 3.6 Å for Zr", "note": "The lattice lengths are the unstrained crystal's, and the bare levels the strained film's.", "hse06_gap_eV": 5.72, "r2scan_rvv10_gap_without_spin_orbit_coupling_eV": 4.6, "spin_orbit_coupling_included": true, "bare_ionisation_energy_eV": 8.69, "bare_electron_affinity_eV": 2.97}, "fit": "1 cell of HfZrO₄(001) on 1 of CaZnF₄(001), with [100] along [100], in 27.5 Å² and 90 atoms; the film is strained by +4.0% and +3.5% in the plane and −2.3% along its normal", "values": {"valence_offset_eV": 1.93, "conduction_offset_eV": -0.17, "work_of_separation_J_per_m2": 2.13, "shortest_distance_across_A": 2.01, "interface_dipole_eV": 0.22, "alignment": "straddling (type I), with the lower conduction edge in HfZrO₄ and the higher valence edge in HfZrO₄"}, "standard_errors": {"work_of_separation_J_per_m2": 0.03, "valence_offset_eV": 0.1, "conduction_offset_eV": 0.1, "interface_dipole_eV": 0.18}, "definitions": {"valence_offset_eV": "The film's valence edge less the substrate's.", "conduction_offset_eV": "The film's conduction edge less the substrate's.", "work_of_separation_J_per_m2": "The energy to part the interface into two relaxed slabs, with the film still strained.", "shortest_distance_across_A": "The shortest distance between an atom of the substrate and one of the film.", "interface_dipole_eV": "How far joining raises the film's levels against the substrate's, from where a common vacuum level puts them.", "standard_errors": "Rough allowances for tied endings, a field in a slab, charge in r²SCAN's bands or a semimetal's gap on the k-mesh. They aren't statistical, and leave out the method's own error."}, "search": ["the learned potential PET-MAD, with D3's dispersion, relaxed 64 placings of 2 pairs of endings, and has a work of separation of 2.11 J/m² for this one", "CaZnF₄ ends, before relaxing and in one cell of its face, in F₂, CaZn at 1.0 Å, F₂ at 2.0 Å, F₂ at 2.7 Å", "HfZrO₄ ends, before relaxing and in one cell of its face, in O, O at 0.5 Å, Hf at 1.0 Å, Hf at 1.4 Å (the cut goes through a plane of O₂, and leaves it partly filled, with O)", "HfZrO₄'s indices are on its ordered cell's axes, and its (001) is the (100) face of its parent ferroelectric hafnia", "HfZrO₄ is chiral, and the search may have laid it in either hand"], "other_endings": ["in the same DFT with HfZrO₄ ending in O, O at 0.5 Å, Zr at 1.1 Å, Zr at 1.4 Å (the cut goes through a plane of O₂, and leaves it partly filled, with O), which ranks 0.07 J/m² behind: valence offset +1.74 eV, conduction offset −0.36 eV, dipole −0.14 eV and work of separation 2.07 J/m², with a bare ionisation energy of 8.53 eV for HfZrO₄ and O–Zn nearest across (its joined cell's furthest atom, of F, moved 0.74 Å; less sure, for a rearranged bare slab)", "another pair of endings ties with the first, in this ranking or in the potential's alone, so its values could have come first"], "bonding": "shortest distance across 2.01 Å (O–Zn, the film's atom first); contacts within 1.17 times their covalent radii and 0.7 Å of both atoms' shortest: O–Zn 3.6 per nm² at 2.01 Å, Hf–F 10.9 per nm² at 2.16–2.39 Å, O–Ca 3.6 per nm² at 2.39 Å", "structure": {"cell_A": [[5.239, 0.0, 0.0], [0.0, 5.239, 0.0], [0.0, 0.0, 53.76]], "symbols": "F F Ca Zn F F F F Ca Zn F F F F Ca Zn F F F F Ca Zn F F F F Ca Zn F F F F Ca Zn F F F F Ca Zn F F O O Zr Zr O O O O Hf Hf O O O O Zr Zr O O O O Hf Hf O O O O Zr Zr O O O O Hf Hf O O O O Zr Zr O O O O Hf Hf O O", "substrate_atoms": 42, "positions_from_the_learned_potential_A": [[4.13, 3.94, 7.34], [1.11, 1.3, 7.34], [2.62, 2.62, 8.35], [5.24, 0.0, 8.14], [3.88, 0.94, 9.19], [1.35, 4.3, 9.19], [1.39, 1.71, 10.1], [3.85, 3.54, 10.1], [2.62, 0.0, 11.0], [5.24, 2.62, 11.06], [0.95, 4.0, 12.01], [4.29, 1.24, 12.01], [1.66, 1.27, 12.77], [3.57, 3.97, 12.77], [0.0, 0.0, 13.77], [2.62, 2.62, 13.77], [1.27, 3.57, 14.77], [3.97, 1.66, 14.77], [3.97, 4.28, 15.5], [1.27, 0.95, 15.5], [0.0, 2.62, 16.5], [2.62, 0.0, 16.5], [3.57, 1.35, 17.5], [1.66, 3.89, 17.5], [4.28, 3.89, 18.23], [0.95, 1.35, 18.23], [2.62, 2.62, 19.23], [0.0, 0.0, 19.23], [3.89, 0.95, 20.23], [1.35, 4.28, 20.23], [1.33, 1.66, 20.93], [3.87, 3.57, 21.02], [2.61, 0.02, 21.97], [0.05, 2.64, 21.95], [0.86, 4.06, 23.0], [4.27, 1.31, 22.91], [1.65, 1.45, 23.58], [3.42, 4.1, 23.84], [5.23, 0.18, 24.64], [2.55, 2.68, 24.83], [1.55, 4.25, 25.9], [4.42, 2.17, 25.47], [2.08, 3.61, 46.42], [4.65, 1.06, 46.24], [0.82, 4.86, 45.55], [3.39, 2.33, 45.4], [4.59, 3.82, 44.64], [1.89, 1.1, 44.64], [1.74, 3.94, 43.77], [4.1, 1.65, 43.48], [2.66, 0.28, 42.83], [0.14, 3.04, 42.7], [4.34, 4.66, 42.04], [1.57, 1.64, 41.74], [1.54, 4.29, 41.31], [4.38, 2.19, 40.91], [0.17, 0.33, 40.35], [2.64, 2.95, 40.05], [3.66, 4.8, 39.5], [1.23, 1.66, 39.0], [1.22, 4.28, 38.82], [3.7, 2.16, 38.34], [2.64, 0.34, 37.8], [0.18, 2.96, 37.48], [4.36, 4.79, 36.94], [1.59, 1.66, 36.46], [1.58, 4.28, 36.28], [4.38, 2.19, 35.78], [0.17, 0.33, 35.23], [2.64, 2.95, 34.92], [3.66, 4.8, 34.37], [1.23, 1.66, 33.88], [1.22, 4.28, 33.69], [3.7, 2.16, 33.21], [2.64, 0.34, 32.67], [0.19, 2.96, 32.36], [4.36, 4.79, 31.82], [1.59, 1.67, 31.37], [1.57, 4.28, 31.1], [4.38, 2.16, 30.66], [0.16, 0.35, 30.08], [2.65, 2.94, 29.8], [3.72, 4.73, 29.24], [1.3, 1.65, 28.82], [1.28, 4.26, 28.45], [3.82, 2.02, 28.09], [2.7, 0.34, 27.5], [0.19, 2.93, 27.24], [4.22, 4.58, 26.63], [1.61, 1.69, 26.3]], "relaxed_positions_A": [[4.13, 3.94, 7.34], [1.11, 1.3, 7.34], [2.62, 2.62, 8.35], [5.24, 0.0, 8.14], [3.88, 0.94, 9.19], [1.35, 4.3, 9.19], [1.39, 1.71, 10.1], [3.85, 3.54, 10.1], [2.62, 0.0, 11.0], [5.24, 2.62, 11.06], [0.95, 4.0, 12.01], [4.29, 1.24, 12.01], [1.66, 1.27, 12.77], [3.57, 3.97, 12.77], [0.0, 0.0, 13.77], [2.62, 2.62, 13.77], [1.27, 3.57, 14.77], [3.97, 1.66, 14.77], [3.97, 4.28, 15.5], [1.27, 0.95, 15.5], [0.0, 2.62, 16.5], [2.62, 0.0, 16.5], [3.57, 1.35, 17.5], [1.66, 3.89, 17.5], [4.28, 3.89, 18.23], [0.95, 1.35, 18.23], [2.62, 2.62, 19.23], [0.0, 0.0, 19.23], [3.89, 0.95, 20.23], [1.35, 4.28, 20.23], [1.33, 1.66, 20.92], [3.88, 3.58, 21.01], [2.61, 0.02, 21.96], [0.05, 2.64, 21.96], [0.86, 4.06, 22.99], [4.25, 1.32, 22.91], [1.64, 1.46, 23.56], [3.43, 4.11, 23.83], [5.24, 0.18, 24.63], [2.55, 2.68, 24.82], [1.54, 4.22, 25.88], [4.43, 2.18, 25.46], [2.09, 3.6, 46.4], [4.66, 1.05, 46.22], [0.83, 4.85, 45.53], [3.4, 2.33, 45.38], [4.6, 3.82, 44.62], [1.9, 1.09, 44.62], [1.75, 3.93, 43.75], [4.11, 1.64, 43.46], [2.67, 0.27, 42.81], [0.15, 3.03, 42.68], [4.34, 4.65, 42.02], [1.58, 1.63, 41.72], [1.55, 4.29, 41.29], [4.39, 2.19, 40.89], [0.17, 0.32, 40.34], [2.65, 2.94, 40.03], [3.67, 4.79, 39.48], [1.24, 1.65, 38.98], [1.23, 4.27, 38.8], [3.71, 2.16, 38.32], [2.64, 0.33, 37.78], [0.19, 2.95, 37.46], [4.36, 4.78, 36.93], [1.6, 1.66, 36.44], [1.58, 4.28, 36.26], [4.39, 2.19, 35.76], [0.17, 0.32, 35.21], [2.65, 2.94, 34.9], [3.67, 4.79, 34.35], [1.24, 1.65, 33.86], [1.23, 4.27, 33.67], [3.71, 2.16, 33.19], [2.65, 0.33, 32.65], [0.19, 2.95, 32.34], [4.36, 4.78, 31.8], [1.6, 1.66, 31.34], [1.57, 4.27, 31.09], [4.39, 2.16, 30.64], [0.17, 0.34, 30.06], [2.66, 2.94, 29.79], [3.71, 4.74, 29.23], [1.29, 1.66, 28.8], [1.27, 4.26, 28.44], [3.81, 2.03, 28.08], [2.7, 0.33, 27.49], [0.2, 2.92, 27.23], [4.22, 4.59, 26.62], [1.61, 1.66, 26.27]], "largest_force_eV_per_A": 0.052}, "notes_on_the_results": {"warnings": ["In the slab of HfZrO₄, the elements' potentials have shifted from the bulk's by amounts that differ by 0.45 eV, and their mean places its edges.", "HfZrO₄'s bare levels, and so the dipole, are those of its partly filled plane, and may be far from a real surface's. So may the line-up, where the crystals hardly bond.", "Alone, the slab of HfZrO₄ has rearranged, moving an atom of O by 1.4 Å. Its bare levels are that slab's, and the work is measured against it."]}, "run_times": ["structure search with the learned potential PET-MAD and D3 (90 atoms): 320 s on 16 vCPUs (AMD EPYC).", "r²SCAN+rVV10 potentials and edges of a bulk crystal in our DFT code, 2 runs (12 atoms): 9 s each on 16 vCPUs (AMD EPYC).", "HSE06 band edges of a bulk crystal in our DFT code, 2 runs (12 atoms): 11 to 15 s each on 16 vCPUs (AMD EPYC, Intel Xeon).", "r²SCAN+rVV10 relaxation of a slab in our DFT code, 5 runs (42 to 90 atoms): 44 to 271 s each on 16 vCPUs (Intel Xeon).", "r²SCAN+rVV10 single point of a slab in our DFT code, 5 runs (42 to 90 atoms): 33 to 112 s each on 16 vCPUs (Intel Xeon)."]}